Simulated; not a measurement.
{"property": "nucleation of a metal on a surface: a small cluster, flat against heaped", "metal": "W", "atoms": 3, "substrate": "Al(111)", "series": ["W clusters on Al(111), by the number of atoms", "Clusters of 3 atoms on Al(111), by the metal", "Clusters of 3 W atoms, by the substrate"], "slab": "The slab was cut from the bulk crystal, and its lowest 32 atoms are held. Its cell has 64 atoms.", "method": "Plane-wave PAW DFT, with a dipole correction, a 3×3 k-mesh and 0.15 eV of Gaussian smearing, from which the energies are extrapolated to none. r²SCAN+rVV10 (cutoff 450 eV) chose the structures. RPBE (420 eV) and PBEsol (420 eV) relaxed those again wherever they give a value, with no wider search. Each of these has its own lattice constant. In the DFT code each final energy had a search for lower electronic states with collinear spins, which doesn't try every magnetic order. There is no spin–orbit, zero-point or thermal term, and no vibrations were calculated. The free atom is in each method's lowest state, which needn't be the real atom's.", "search": "The learned potentials PET-MAD-S v1.6.0 and PET-OMat-S v1.0.0 (with D3) relaxed 200 random, grown and altered starts, and any that split or came within 4.3 Å of its periodic image was dropped. r²SCAN+rVV10 at 450 eV on a 2×2 k-mesh shifted off Γ began to relax 6 of their low structures, and went on with 1, of which 1 had the full settings. A potential also chose some of the relaxations' steps, but every structure here ends on DFT's own forces (at most 0.06 eV/Å, or 0.08 in the other relaxed methods).", "definitions": "A cluster is heaped if an atom sits on top of others, or stands over 1.2 Å above one and clearly further from the slab, so an upright one counts. Any other is called flat, and can be tilted, puckered or even three-dimensional. Either may be a saddle. One under which a bond of the slab has parted counts apart, as reacted. Reactions, alloying and defects weren't searched for. But for their difference, the energies are of the lower of flat and heaped, and a positive binding is a gain.", "known_errors": "This method missed our own marks against measurements. In r²SCAN+rVV10, dimers' binding on metals had a median error of 47% (0.09 eV; always guessing the measured median gives 34%), too strong in 6 of 14, with the right sign in 10 of 11 changes over 0.1 eV. Lone atoms' binding, nearly all on metals, had a median error of 26% (0.53 eV; always guessing the measured median gives 15%), too strong in 21 of 26, with the right sign in 48 of 62 changes over 0.1 eV. Whether the flat cluster of six is the lower gave the observed wetting in 50 of 59 pairs, and wrongly said 'wets' in 9 and 'does not wet' in 0, while guessing that metals alone are wetted gets 50. No nitride, silica or passivated face was among these. A search of twice the effort from another seed, on 25 random pairs of this sort, ended over 0.1 eV lower for 8 of 129 structures and as much higher for 1 (by at most 1.2 eV, or 11% of that one's binding against free atoms). It found 6 forms that the first hadn't, and missed 3. With a denser mesh (and a metal one layer thicker) or a wider sheet, the binding per atom of 12 clusters of four against free atoms moved by at most 0.09 eV (2%). Heaped less flat moved by at most 0.11 eV (10% of its mean size), but for one case whose new search missed the lowest heap, by 2.0 eV.", "doubts": ["Some of these results are doubtful; see the notes after them."], "energies_eV": {"binding per atom, against lone adatoms": {"r²SCAN+rVV10": 1.82, "RPBE": 1.63, "PBEsol": 1.79}, "binding of the last atom, against a lone adatom": {"r²SCAN+rVV10": 2.75, "RPBE": 2.39, "PBEsol": 2.62}, "energy per atom over the bulk metal": {"r²SCAN+rVV10": 2.88, "RPBE": 2.41, "PBEsol": 2.69}, "binding per atom, against free atoms": {"r²SCAN+rVV10": 5.47, "RPBE": 5.24, "PBEsol": 6.45}}, "agreement_on_the_sign": {"binding per atom, against lone adatoms": "all 3 methods agree"}, "forms_not_found": {"heaped": "The potentials' search gave no heaped structure, so DFT tried none."}, "structures_in_r²SCAN+rVV10": {"surface_cell_ang": [[11.28, 0.0], [5.64, 9.77]], "flat": {"shape": "planar", "raised_atoms": 0, "distances_between_neighbours_ang": [2.42, 2.42, 2.45], "each_atom's_nearest_in_the_slab_ang": ["Al 2.59, Al 2.62, Al 2.76, Al 2.77", "Al 2.60, Al 2.63, Al 2.77, Al 2.78", "Al 2.59, Al 2.62, Al 2.76, Al 2.77"], "heights_over_the_clean_slab's_highest_atom_but_H_ang": [1.93, 1.94, 1.93], "largest_move_of_a_slab_atom_but_H_ang": 0.6, "bader_charge_e": -3.93, "atoms'_Hirshfeld_moments_muB": [0.4, -0.4, 0.4], "moment_of_the_cell_muB": 0.6, "work_function_eV": 4.15, "binding_within_the_cluster_lifted_off_and_frozen_eV": 7.39, "binding_of_that_frozen_cluster_to_the_slab_eV": 9.02, "distance_to_its_periodic_image_ang": 9.2, "atoms_from_its_middle_ang": ["W 0.70 -1.22 0.00", "W -1.39 0.00 0.00", "W 0.70 1.22 0.00"], "nearest_slab_atoms_ang": ["Al 1.46 2.53 -2.11", "Al 1.47 -2.53 -2.10", "Al -2.91 -0.02 -2.11", "Al 0.01 -0.01 -2.22", "Al -1.39 -2.43 -1.33", "Al -1.40 2.42 -1.35", "Al 2.79 0.00 -1.33"]}}, "lone_adatom": {"binding_against_the_free_atom_eV": {"r²SCAN+rVV10": 3.65, "RPBE": 3.62, "PBEsol": 4.66}, "in_r²SCAN+rVV10": {"each_atom's_nearest_in_the_slab_ang": ["Al 2.45, Al 2.45, Al 2.62, Al 2.71"], "heights_over_the_clean_slab's_highest_atom_but_H_ang": [1.68], "largest_move_of_a_slab_atom_but_H_ang": 0.4, "atoms'_Hirshfeld_moments_muB": [1.8], "moment_of_the_cell_muB": 1.8, "work_function_eV": 3.94}}, "free_atom's_unpaired_electrons": {"r²SCAN+rVV10": 6.0, "RPBE": 6.0, "PBEsol": 6.0}, "bulk_metal_cohesive_energy_eV": {"r²SCAN+rVV10": 8.35, "RPBE": 7.65, "PBEsol": 9.14}, "clean_slab_in_r²SCAN+rVV10": {"work_function_eV": 4.14}, "other_runs": "Those of the lone adatom, the clean slab and the other references are in this pair's record of two atoms, and each smaller cluster's in its own.", "notes_on_the_results": {"doubts": ["No structure on an intact surface was found with 2 W, so the energies use the reacted one, and include its reaction."]}, "run_times": ["search for a cluster's structures on the learned potential PET-MAD-S v1.6.0 (67 atoms): 298 s on 8 vCPUs (Intel Xeon).", "search for a cluster's structures on the learned potential PET-OMat-S v1.0.0 (67 atoms): 223 s on 8 vCPUs (AMD EPYC).", "r²SCAN+rVV10 points of a first look at a cluster (first steps chosen on PET-MAD-S v1.6.0, corrected to them), in the DFT code (67 atoms): 322 s on 8 vCPUs (AMD EPYC 9755).", "r²SCAN+rVV10 points of a first look at a cluster (first steps chosen on PET-OMat-S v1.0.0, corrected to them), in the DFT code, 5 runs (67 atoms): 181 to 476 s each on 8 vCPUs (AMD EPYC 9755, Intel Xeon).", "r²SCAN+rVV10 points that relax a cluster, with the search for lower states (first steps chosen on PET-MAD-S v1.6.0, corrected to them), in the DFT code (67 atoms): 345 s on 16 vCPUs (AMD EPYC).", "RPBE points that relax a cluster, with the search for lower states (first steps chosen on PET-MAD-S v1.6.0, corrected to them), in the DFT code (67 atoms): 156 s on 16 vCPUs (AMD EPYC).", "PBEsol points that relax a cluster, with the search for lower states (first steps chosen on PET-MAD-S v1.6.0, corrected to them), in the DFT code (67 atoms): 223 s on 16 vCPUs (Intel Xeon).", "r²SCAN+rVV10 single points of a cluster lifted off its slab, with the search for lower states, in the DFT code (3 atoms): 425 s on 8 vCPUs (Intel Xeon)."]}